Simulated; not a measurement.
{"formula": "KLaSiO4", "space_group": "Pnma", "property": "orbital make-up of the electronic states", "method": {"name": "r²SCAN, with Löwdin's projections of the states", "program": "our DFT code", "known_error": "In our tests on 61 crystals, our DFT code and VASP agreed within 0.05 eV on a centre and 1 point on a share nine times in ten, but another choice of orbitals often changes a share by 10 to 60% of itself, and typically moves a centre by 0.1 eV, or by 0.3 for an early metal's d and 0.7 for a metal's p."}, "notes": ["Our DFT code projects the states on free atoms' orbitals, made orthogonal by Löwdin's method, and our own script averages over energy, so counts and shares are approximate.", "A shell's centre is the mean energy of the middle 80% of its filled states, over all its element's atoms, and its marks are the means around their 10% and 90% points. Its count includes its share of the bonds, so a formally empty shell has one too.", "What a shell has below the lowest energy that is counted, as in the 2s bands of N, O and F, is left out, so its count can be short.", "Energies are from the valence-band top, and states are counted down to −12 eV, or −17 for K 3p. A shell may have gaps between its marks, so its centre is a mean and needn't be a level. Weight in a distant band can pull a mark far out, and the centre too.", "The shares of the highest filled and the lowest empty state are means over any states that are degenerate with them. Those within 0.3 eV can differ, since a flatter band nearby can outweigh that state.", "The rest of the states lies in shells that aren't named, such as most elements' outer s, or in no orbital, as between the atoms. Most metals' empty p shells aren't projected on, so their neighbours' counts and shares take in part of that weight.", "The d shell of La is wide enough to take in part of the neighbours' states, so its weight in the filled states can be too high.", "The f shell of La is empty in the free atom, so its count is mixed in from other states, and its weight in the filled states depends much on the projection.", "r²SCAN puts the empty f levels of La too low, so their share of the lowest empty states can be too high.", "The remaining notes are on the crystal's structure and ground state.", "The gap in r²SCAN is typically 20 to 30% too narrow, by our tests."], "values": {"filled_shells": {"K 3p": {"electrons_per_atom": 5.9, "centre_eV": -11.41, "lower_mark_eV": -11.5, "upper_mark_eV": -11.3}, "La 5d": {"electrons_per_atom": 1.1, "centre_eV": -2.56, "lower_mark_eV": -4.6, "upper_mark_eV": -0.9}, "La 4f": {"electrons_per_atom": 0.2, "centre_eV": -1.61, "lower_mark_eV": -3.9, "upper_mark_eV": -0.4}, "Si 3p": {"electrons_per_atom": 0.9, "centre_eV": -3.51, "lower_mark_eV": -4.0, "upper_mark_eV": -2.4}, "O 2p": {"electrons_per_atom": 5.0, "centre_eV": -1.92, "lower_mark_eV": -4.2, "upper_mark_eV": -0.4}}, "shares_within_0.3_eV_of_the_valence_band_top_percent": {"O 2p": 96, "La 5d": 1, "La 4f": 1, "the rest": 2}, "shares_within_0.3_eV_of_the_conduction_band_bottom_percent": {"La 4f": 95, "La 5d": 3, "O 2p": 1, "the rest": 1}, "shares_of_the_highest_filled_state_percent": {"O 2p": 99, "the rest": 1}, "shares_of_the_lowest_empty_state_percent": {"La 4f": 67, "La 5d": 19, "Si 3p": 2, "O 2p": 1, "the rest": 11}}, "structure": {"cell": {"a": 7.302, "b": 5.555, "c": 9.584}, "sites": [["K", "4c", 0.151, 0.25, 0.0826], ["La", "4c", -0.0001, 0.25, 0.6929], ["Si", "4c", 0.2291, 0.25, 0.416], ["O", "4c", 0.0066, 0.25, 0.4301], ["O", "4c", 0.3123, 0.25, 0.575], ["O", "8d", 0.2086, 0.5078, 0.8324]], "relaxed_in": "r²SCAN", "starting_structure": "a guess, made by putting other elements into another crystal's structure, and relaxing or resizing it with learned potentials"}, "ground_state": {"method": "r²SCAN", "program": "our DFT code", "energy_above_hull_meV_per_atom": 0, "magnetic_order": "none"}, "notes_on_the_results": {"notes": ["The highest energy at which K 3p holds most of the states is −11.30 eV, and the next band begins 5.50 eV above that."]}, "run_times": {"this_property": ["Our DFT code, r²SCAN single point with density of states (28 atoms, 60 k-points, 480-point k-mesh for the density of states): 1.9 min on 16 vCPUs (Intel Xeon)."]}}